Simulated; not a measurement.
{"series": "Adsorption of the monoaminosilanes on amorphous Si₃N₄ with 4.3 NH₂ and 4.3 NH per nm²", "what_changes": "the amino group", "about": "These values are gathered from the members' own records, and the series may have further members that aren't given here. A pair of members is compared in the methods that have both. The methods disagree on it if two put it in opposite orders, each by more than any stated margin, and it's otherwise too close to tell if one is within that margin. Signs are counted likewise. A percentage is null where the mean size is within the margin. Agreement between methods doesn't show that they're right.", "quantities": [{"quantity": "adsorption energy, in eV", "methods_and_checks": ["Plane-wave PAW DFT, with one adsorbate in a periodic slab's cell. A learned potential proposed the poses, r²SCAN+rVV10 relaxed the best, and the other functionals took its lowest structure, which they relaxed again on metals and left as it was elsewhere, so another form may be lower in them. Each value is for the lowest structure found in which the adsorbate stays whole, counted from the clean slab and the free adsorbate, and is negative for binding. A member that reacted in every start, or in effect in its lowest structure, is missing. Reactions weren't searched for and no barrier was calculated, so a member with no remark on a lower product may be only metastable too. Members can also differ in their cell, as each one's coverage shows, and unlike surfaces in their slab's thickness and in how fully they're ended."], "members": [{"member": "SiH3(NMe2)", "note": "0.9 per nm²; hydrogen-bonded; counted from a metastable form of the clean slab; its class is unchecked against measurements", "r²SCAN+rVV10": -0.59, "rev-vdW-DF2": -0.55, "RPBE-D3": -0.61, "HSE06-D3": -0.73, "ωB97M-V": -0.64}, {"member": "SiH3(NiPr2)", "note": "0.9 per nm²; no bond to the surface; counted from a metastable form of the clean slab; its class is unchecked against measurements", "r²SCAN+rVV10": -0.68, "rev-vdW-DF2": -0.59, "RPBE-D3": -0.66, "HSE06-D3": -0.81, "ωB97M-V": -0.78}, {"member": "SiH3(NSi2H6)", "note": "0.9 per nm²; no bond to the surface; counted from a metastable form of the clean slab; its class is unchecked against measurements", "r²SCAN+rVV10": -0.69, "rev-vdW-DF2": -0.64, "RPBE-D3": -0.73, "HSE06-D3": -0.91, "ωB97M-V": -0.79}], "agreement": {"margin": 0.05, "all methods": {"on_each_member's_sign": {"agree": 3, "disagree": 0}, "on_each_pair's_order": {"agree": 1, "disagree": 0, "too_close_to_tell": 2}}, "rev-vdW-DF2 against r²SCAN+rVV10": {"on_each_member's_sign": {"agree": 3, "disagree": 0}, "on_each_pair's_order": {"agree": 1, "disagree": 0, "too_close_to_tell": 2}, "mean_difference": 0.06, "mean_absolute_difference_as_percent_of_the_mean_size": 9.2, "mean_absolute_difference_in_changes_between_members_as_percent_of_their_mean_size": 50.0}, "RPBE-D3 against r²SCAN+rVV10": {"on_each_member's_sign": {"agree": 3, "disagree": 0}, "on_each_pair's_order": {"agree": 1, "disagree": 0, "too_close_to_tell": 2}, "mean_difference": -0.0133, "mean_absolute_difference_as_percent_of_the_mean_size": 4.1, "mean_absolute_difference_in_changes_between_members_as_percent_of_their_mean_size": 60.0}, "HSE06-D3 against r²SCAN+rVV10": {"on_each_member's_sign": {"agree": 3, "disagree": 0}, "on_each_pair's_order": {"agree": 2, "disagree": 0, "too_close_to_tell": 1}, "mean_difference": -0.163, "mean_absolute_difference_as_percent_of_the_mean_size": 25.0, "mean_absolute_difference_in_changes_between_members_as_percent_of_their_mean_size": 90.0}, "ωB97M-V against r²SCAN+rVV10": {"on_each_member's_sign": {"agree": 3, "disagree": 0}, "on_each_pair's_order": {"agree": 2, "disagree": 0, "too_close_to_tell": 1}, "mean_difference": -0.0833, "mean_absolute_difference_as_percent_of_the_mean_size": 12.8, "mean_absolute_difference_in_changes_between_members_as_percent_of_their_mean_size": 50.0}}}]}